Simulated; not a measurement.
{"formula": "LiBa3OsO6", "space_group": "R-3c", "property": "a calculation that gave no result", "of": {"calculation": "magnetocrystalline anisotropy", "settings": {"functional": "r2SCAN", "self-consistent": false}}, "method": {"name": "magnetocrystalline anisotropy, for the crystal as relaxed in r²SCAN", "program": "dft"}, "notes": ["The remaining notes are on the crystal's structure and ground state.", "With spin–orbit coupling a gap in r²SCAN is usually too narrow, so it needn't be nearer the real one than the gap without.", "The magnetic orders were compared without spin–orbit coupling, which is strong on Os, and can change which is lowest.", "r²SCAN can choose the wrong magnetic order, or give one to a crystal that really has none."], "caution": "The crystal's structure or ground state is in some doubt; see the notes after the results.", "structure": {"cell": {"a": 10.186, "c": 11.483}, "sites": [["Li", "6a", 0, 0, 0.25], ["Ba", "18e", 0.3552, 0, 0.25], ["Os", "6b", 0, 0, 0], ["O", "36f", 0.0168, 0.1636, 0.3961]], "relaxed_in": "r²SCAN", "starting_structure": "a guess, made by putting other elements into another crystal's structure, and relaxing or resizing it with learned potentials"}, "ground_state": {"method": "r²SCAN", "program": "dft", "energy_above_hull_meV_per_atom": 0, "magnetic_order": "antiferromagnetic"}, "notes_on_the_results": {"notes": ["The anisotropy is not settled, since the spins' response to spin–orbit coupling could not be solved in second variation. Self-consistent runs, which don't need that response, weren't made.", "The remaining notes are on the crystal's structure and ground state.", "Without a U, the gap in r²SCAN of a compound with moments on an open d shell can be several times too narrow."]}, "run_times": {"this_calculation": ["r²SCAN single point with force-theorem magnetic anisotropy, stopped by an error (22 atoms, 32 k-points, spin-polarised): 33 s on 16 vCPUs (Intel Xeon).", "r²SCAN single point (22 atoms, 32 k-points, spin-polarised): 69 s on 4 vCPUs (Intel Xeon).", "pymatgen, Ewald sums of magnetic dipoles: 2 s on 4 vCPUs (Intel Xeon).", "Together these used 14 vCPU-minutes."]}}